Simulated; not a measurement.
{"property": "energy of slip along a plane", "host": "SiC", "host_structure": "6H", "slip": "slip by 1/3[1 -1 0 0] on (0 0 0 1), in the glide set", "condition": "10×10²⁰ free holes per cm³", "series": ["The slip by 1/3[1 -1 0 0] on (0 0 0 1), in the glide set in 6H-SiC, by free carriers"], "definition": "It's the generalised stacking-fault energy: the excess over the perfect crystal, for each unit of area, as the crystal above a plane slips on that below. Its highest value is the unstable fault energy, and isn't a dislocation's Peierls barrier. On the straight path the atoms and the cell relax only along the normal. No atom relaxes along the vector, and the plane keeps its smallest cell, so a lower route may exist. Where the plane has unlike gaps between its layers of atoms, the curve is for one of them, which the structure shows. The carriers have a uniform background of opposite charge in place of dopants, in the neutral crystal's lattice. The smearing weakens their binding, and a deep level can draw only on the carriers of this short cell.", "method": "r²SCAN, with plane waves and PAW, in a leaning periodic cell of 24 atoms with no vacuum, and one slip plane in its 30 Å. The learned potential PET-MAD mapped 77 shifts, up to 0.6 Å to either side of the straight path, in the unstrained neutral crystal. It found no route over 4% lower, and r²SCAN's top fell by under 2% when it was shaken and freed sideways. The plane waves faded out smoothly about a cutoff of 390 eV, with Gaussian smearing of 0.1 eV, and energies are taken to zero width. It was relaxed on 12×12×1 k-points, and its energy is on 26×26×2. The DFT code's search for lower electronic states ran on each final structure, and included magnetic ones. HSE06, PBEsol and LDA repeated the highest points and the end as single points on r²SCAN's structures, at 390, 390 and 390 eV. The structures were scaled by 1.000 for PBEsol and 0.994 for LDA, which brings the pure host to that functional's own volume. HSE06 took the coarser mesh, and its energies add r²SCAN's change from that to the finer one. There is no spin–orbit coupling, and no vibration or temperature. Neighbours are listed out to 2.30 Å, or to 1.22 times the nearest one's distance if that is more.", "known_errors": "The energy of slip hasn't been checked against measurements. Cells half as long again moved six curves' tops by 0.3% on average. A search on a wider grid, with about four times the points, found no lower unbroken path for any of 20 curves drawn at random. The effect of strain or of carriers hasn't been checked against measurements.", "geometry_r2SCAN": {"vector_in_the_printed_cells_ang": [0.0, 1.777, 0.0], "its_length_ang": 1.777, "gap_between_the_atomic_planes_ang": 0.627}, "straight_path": {"highest_energy_mJ_per_m2": {"r2SCAN": 2547, "HSE06": 2519, "PBEsol": 2470, "LDA": 2556}, "agreement": "The methods agree on the sign. They span 86, or 3% of their mean size.", "its_share_of_the_vector": 0.5, "steepest_slope_r2SCAN_GPa": 45.02, "curve_r2SCAN": {"share_of_the_vector": [0.1, 0.2, 0.3, 0.4, 0.5, 0.6, 0.7, 0.8, 0.9, 1.0], "energy_mJ_per_m2": [398, 1165, 1890, 2378, 2547, 2374, 1886, 1166, 402, 1.5], "restoring_stress_GPa": [38.26, 44.72, 35.31, 18.91, -0.16, -19.05, -35.16, -44.47, -38.27, 0.0], "expansion_along_the_normal_ang": [0.02, 0.06, 0.1, 0.12, 0.13, 0.12, 0.1, 0.06, 0.02, 0.0], "shortest_distance_across_the_plane_ang": ["C–Si 1.82", "C–Si 1.79", "C–Si 1.77", "C–Si 1.76", "C–Si 1.76", "C–Si 1.76", "C–Si 1.77", "C–Si 1.79", "C–Si 1.82", "C–Si 1.89"]}, "at_the_highest_point_r2SCAN": {"on_the_coarser_mesh_mJ_per_m2": 2551, "nearest_inequivalent_atoms": [{"element": "C", "height_ang": -2.91, "neighbours_ang": "3 Si at 1.877, 1 Si at 1.907", "bader_charge_e": -2.87}, {"element": "Si", "height_ang": -2.31, "neighbours_ang": "3 C at 1.877, 1 C at 1.884", "bader_charge_e": 2.91}, {"element": "C", "height_ang": -0.42, "neighbours_ang": "2 Si at 1.756, 1 Si at 1.884", "bader_charge_e": -2.68}, {"element": "Si", "height_ang": 0.42, "neighbours_ang": "2 C at 1.756, 1 C at 1.845", "bader_charge_e": 2.79}, {"element": "C", "height_ang": 2.27, "neighbours_ang": "1 Si at 1.845, 3 Si at 1.891", "bader_charge_e": -2.9}, {"element": "Si", "height_ang": 2.91, "neighbours_ang": "1 C at 1.860, 3 C at 1.891", "bader_charge_e": 2.9}], "cell_ang": [[3.079, 0.0, 0.0], [1.539, 2.666, 0.0], [0.0, 0.889, 30.343]], "atoms_ang": ["Si 3.079 1.777 0.319", "C 3.079 1.777 2.205", "Si 1.539 0.889 2.831", "C 1.539 0.889 4.720", "Si 1.539 2.666 5.345", "C 1.539 2.666 7.244", "Si 1.539 0.889 7.856", "C 1.539 0.889 9.757", "Si 3.079 1.777 10.366", "C 3.079 1.777 12.273", "Si 1.539 2.666 12.876", "C 1.539 2.666 14.760", "Si 3.079 2.666 15.606", "C 3.079 2.666 17.451", "Si 1.539 1.777 18.098", "C 1.539 1.777 19.958", "Si 3.079 0.889 20.611", "C 3.079 0.889 22.484", "Si 1.539 1.777 23.125", "C 1.539 1.777 24.997", "Si 3.079 2.666 25.633", "C 3.079 2.666 27.510", "Si 3.079 0.889 28.147", "C 3.079 0.889 30.035"]}}, "energy_at_the_straight_path's_end_mJ_per_m2": {"r2SCAN": 1.5, "HSE06": 1.7, "PBEsol": 2.3, "LDA": 2.2}, "perfect_crystal_r2SCAN": {"space_group": "P6_3mc (186)", "unstrained_cell_to_which_the_indices_refer": {"a_ang": 3.079, "b_ang": 3.079, "c_ang": 15.107, "alpha": 90.0, "beta": 90.0, "gamma": 120.0}, "bulk_modulus_at_fixed_shape_and_sites_GPa": 227, "unstrained_gap_eV": 2.4, "atoms": [{"element": "Si", "neighbours_ang": "4 C at 1.885", "bader_charge_e": 2.9}, {"element": "C", "neighbours_ang": "4 Si at 1.885", "bader_charge_e": -2.87}, {"element": "C", "neighbours_ang": "4 Si at 1.887", "bader_charge_e": -2.87}, {"element": "Si", "neighbours_ang": "3 C at 1.887, 1 C at 1.892", "bader_charge_e": 2.89}]}, "run_times": ["r²SCAN relaxation of the perfect crystal, in the DFT code (12 atoms): 18 s on 8 vCPUs (AMD EPYC).", "a search of paths of slip on the learned potential PET-MAD (24 atoms): 42 s on 16 vCPUs (AMD EPYC).", "r²SCAN single points of the perfect crystal, in the DFT code (24 atoms): 94 s on 8 vCPUs (Intel Xeon).", "r²SCAN relaxations and single points along a slip, in the DFT code, 2 runs (24 atoms): 330 to 1,969 s each on 16 vCPUs (Intel Xeon).", "HSE06 single points on r²SCAN's structures, in the DFT code (24 atoms): 404 s on 16 vCPUs (Intel Xeon).", "PBEsol search for the perfect crystal's volume, in the DFT code (12 atoms): 4 s on 8 vCPUs (AMD EPYC).", "PBEsol single points on r²SCAN's structures, in the DFT code (24 atoms): 200 s on 16 vCPUs (Intel Xeon).", "LDA search for the perfect crystal's volume, in the DFT code (12 atoms): 7 s on 8 vCPUs (AMD EPYC).", "LDA single points on r²SCAN's structures, in the DFT code (24 atoms): 86 s on 16 vCPUs (AMD EPYC)."]}